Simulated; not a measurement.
{"formula": "ScHf2Ru3", "space_group": "P-3m1", "property": "Bader charges", "method": {"name": "r²SCAN, with Bader's analysis of the density", "program": "our DFT code", "known_error": "In our tests on over 100 crystals, our DFT code's and VASP's mean charges of an element differed by 0.01 e in the median, and by about 0.3 e at most, in perchlorates, where our DFT code's match a calculation with all the electrons."}, "notes": ["Sites are numbered by element in the order of the structure's list, and are given only where an element's atoms differ by 0.05 e or more.", "A Bader charge is not an oxidation state: in a salt it's usually smaller, and in an alloy it also counts how the atoms share the space.", "Our own script averages the atoms' charges, and gives any maximum of the density on a bond between two like atoms of a non-metal or metalloid to those atoms.", "Electrons between the atoms, as in an electride, count as an atom's unless the density has a maximum there.", "The values leave out spin–orbit coupling."], "values": {"mean_charges_e": {"Sc": 1.53, "Hf": 1.54, "Ru": -1.54}, "charges_of_unlike_sites_e": {"Hf1": 1.5, "Hf2": 1.57, "Hf3": 1.54}, "mean_basin_volumes_Å3": {"Sc": 9.8, "Hf": 13.0, "Ru": 21.3}}, "structure": {"cell": {"a": 4.549, "c": 11.14}, "sites": [["Sc", "2d", "1/3", "2/3", 0.1653], ["Hf", "1a", 0, 0, 0], ["Hf", "1b", 0, 0, 0.5], ["Hf", "2d", "1/3", "2/3", 0.6699], ["Ru", "2c", 0, 0, 0.2523], ["Ru", "2d", "1/3", "2/3", 0.4187], ["Ru", "2d", "1/3", "2/3", 0.9165]], "relaxed_in": "r²SCAN", "starting_structure": "a guess, made by putting other elements into another crystal's structure, and relaxing or resizing it with learned potentials"}, "ground_state": {"method": "r²SCAN", "program": "our DFT code", "energy_above_hull_meV_per_atom": 0, "magnetic_order": "none"}, "run_times": {"this_property": ["Our DFT code, r²SCAN single point with Bader charges (12 atoms, 605 k-points): 58 s on 4 vCPUs (Intel Xeon)."]}}